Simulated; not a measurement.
{"formula": "Ti10CSb6", "space_group": "P-31m", "property": "plasma frequency and Fermi velocity", "method": {"name": "r²SCAN", "program": "The DFT code and BoltzTraP2 26.3.1", "known_error": "In our tests on 28 metals, its plasma frequencies missed the measured ones by 13% in the median and were mostly too high, most of all in the magnets Fe and FeSn, at 1.7 and 2.6 times the measured."}, "notes": ["BoltzTraP2 interpolated the bands from 256 irreducible k-points. The sums over the Fermi surface are at 300 K, without spin–orbit coupling. The plasma frequency is Drude's, unscreened. All electrons are taken to have one mean free path λ, which isn't calculated. Correlations that make electrons heavier are left out."], "values": {"plasma_frequency_eV": 2.09, "rms_fermi_velocity_1e5_m_per_s": 2.32, "resistivity_times_mean_free_path_1e-16_ohm_m2": 28.3, "lowest_plasma_frequency_eV": 1.83, "highest_plasma_frequency_eV": 2.55, "resistivity_times_mean_free_path_along_best_axis_1e-16_ohm_m2": 19.5, "resistivity_times_mean_free_path_along_worst_axis_1e-16_ohm_m2": 36.6}, "structure": {"cell": {"a": 7.985, "c": 5.425}, "sites": [["Ti", "2c", "1/3", "2/3", 0], ["Ti", "2d", "1/3", "2/3", 0.5], ["Ti", "6k", 0.223, 0, 0.232], ["C", "1a", 0, 0, 0], ["Sb", "6k", 0.396, 0, 0.744]], "relaxed_in": "r²SCAN", "starting_structure": "a guess, made by putting other elements into another crystal's structure, and relaxing or resizing it with learned potentials"}, "ground_state": {"method": "r²SCAN", "program": "dft", "energy_above_hull_meV_per_atom": 0, "magnetic_order": "none"}, "notes_on_the_results": {"notes": ["The plasma frequency is 1.83 eV in the ab plane and 2.55 along c, with a root mean square of 2.09. On their own k-mesh, these sums have 0.55 states per eV and atom at the Fermi level.", "The resistivity times λ is 36.6 × 10⁻¹⁶ Ω m² in the ab plane and 19.5 along c, with a harmonic mean of 28.3."]}, "run_times": {"this_property": ["r²SCAN single point with band energies, 5 runs (17 atoms, 200 k-points): from 10 s (bands at 44 k-points) to 38 s (bands at 320 k-points) on 16 vCPUs (AMD EPYC), summing to 2.0 min.", "BoltzTraP2, band interpolation and Boltzmann transport, 3 runs (17 atoms): from 3 s (9 bands, 44 irreducible k-points) to 5 s (10 bands, 256 irreducible k-points) on 4 vCPUs, summing to 11 s.", "Together these used 33 vCPU-minutes."]}}